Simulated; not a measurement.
{"formula": "Au4PbP10", "space_group": "R3m", "property": "band gap", "method": {"name": "HSE06, without phonons or spin–orbit coupling, but for the values that name the coupling", "program": "dft", "known_error": "In our tests on 27 semiconductors to which it gave under 1 eV, HSE06 missed the measured gap by 0.2 eV on average."}, "notes": ["The change that spin–orbit coupling makes to the gap is from HSE06 made self-consistent with it.", "In our tests on 16 gaps under 4 eV, HSE06 with the coupling was 0.2 eV narrower than measured on average, and it can be 1 eV narrower in an ionic crystal.", "Coordinates of k are in the reciprocal axes of the conventional cell."], "values": {"band_gap_eV": 0.66, "gap_type": "indirect", "valence_top_at": "Γ", "conduction_bottom_at": "zone-boundary point k = (0, 0, 1.5)", "least_direct_gap_eV": 1.45, "least_direct_gap_at": "zone-boundary point k = (0, 0, 1.5)", "band_gap_with_spin_orbit_eV": 0.52, "least_direct_gap_with_spin_orbit_eV": 1.38}, "structure": {"cell": {"a": 7.596, "c": 18.542}, "sites": [["Au", "3a", 0, 0, 0], ["Au", "9b", 0.1525, 0.8475, 0.2104], ["Pb", "3a", 0, 0, 0.4347], ["P", "3a", 0, 0, 0.8689], ["P", "9b", 0.156, 0.844, 0.8278], ["P", "9b", 0.1581, 0.8419, 0.7091], ["P", "9b", 0.1749, 0.8251, 0.3374]], "relaxed_in": "r²SCAN", "starting_structure": "a guess, made by putting other elements into another crystal's structure, and relaxing or resizing it with learned potentials"}, "ground_state": {"method": "r²SCAN", "program": "dft", "energy_above_hull_meV_per_atom": 0, "band_gap_eV": 0.33, "band_gap_with_spin_orbit_eV": 0.21, "magnetic_order": "none"}, "run_times": {"this_property": ["HSE06 single point with band energies, 2 runs (15 atoms): 27 s (16 k-points, bands at 2 k-points) and 85 s (4×4×4 k-mesh, bands at 3 k-points) on 16 vCPUs (Intel Xeon).", "HSE06+SOC single point with band energies (15 atoms, 16 k-points, bands at 2 k-points): 7.8 min on 16 vCPUs (Intel Xeon).", "Together these used 2.6 vCPU-hours."]}}